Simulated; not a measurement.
{"reaction": "MoOF4 + CH3 → MoOF3 + CH3F", "what": "Abstraction in the gas: CH3 takes F from Mo.", "about": "One reaction of two uncharged molecules in the gas. The first is a precursor for atomic layer or chemical vapour deposition, a fragment of one or the product of its earlier exchanges, and the other a co-reactant, etchant, by-product or radical that it may meet. Such reactions run where doses overlap, and are only analogues of those on a surface. The reaction was listed by rule, so the same pair may react faster in another way, and its molecules may never have been made. Each is taken as a monomer, though some, such as BH3 and many of Al's, dimerise. Formulas show which atoms are joined, and no multiple bonds.", "method": {"program": "PySCF 2.15.1, in Gaussian basis sets with density fitting. Elements beyond Kr have scalar-relativistic core potentials, and lighter ones no relativity.", "search": "The learned potential OrbMol-v2 searched each molecule's shapes, conformers and spins. It sought the path from random guesses with the bonds half made, and by drawing the free molecules together, and followed each saddle down on both sides. Isomers of one complex are taken to interconvert freely.", "structures": "The lowest few forms of each molecule and the lowest path's saddles were relaxed in ωB97X-D3(BJ), in def2-TZVP with def2-SVP on C and H. So were that path's intermediates, and the reactants' complex and the deepest one where the potential binds them by over 34 kJ/mol, in one whole spin. That functional also gave the harmonic vibrations (by finite differences), the dipoles, the Mayer bond orders and the Hirshfeld charges, whose free atoms are spherical, spin-restricted Hartree–Fock ones.", "energies": "Single points on those structures in def2-TZVPD, with no counterpoise correction. ωB97M-V is the main method, and each molecule has the spin that is lowest in it. Open shells are unrestricted, and so is a singlet saddle, pair's complex or molecule with a partly filled d shell, where ωB97X-D3(BJ) finds that lower. Those states were tested for stability only in that functional, from which the others start. The d⁰ molecules of Cr, Ru and Os were tested too, unless a doubt says otherwise, but are taken as open shells only where all four functionals prefer that by 8 kJ/mol or more, since exact exchange favours it. Other singlet molecules are restricted and untested. r²SCAN has no exact exchange, and usually puts barriers too low. Spin–orbit coupling is left out, but for the levels of free O, OH and halogen atoms, which are from separate first-order PBE0 runs in our DFT code.", "CCSD(T)": "On restricted Hartree–Fock orbitals with a frozen core, in def2-TZVPP, plus MP2's change on going to def2-QZVPP. It isn't extrapolated to a complete basis. Transition metals' outer s and p shells, and the d shells of Ga to Br and In to I, are correlated in these valence bases with no counterpoise correction, which overbinds their saddles and complexes (by up to 26 kJ/mol, or 39%, in a few tests in MP2).", "thermal_terms": "Ideal gases at 1 bar, of rigid rotors with unscaled harmonic vibrations, each in one conformer. The entropy of modes under about 100 cm⁻¹ is damped by Grimme's formula. All the methods share these terms.", "rates": "Transition-state theory from the free reactants over each saddle, with Eckart's tunnelling. That is in series with their meeting, as hard spheres 5 Å across, and with the products' parting, by detailed balance with such a meeting (or for a single product, with its falling apart at kT/h). They're forward rates, in the limit of high pressure, with any complex in a steady state. An error of 10 kJ/mol changes one eightfold at 300 °C. The shared entropies' error can be tenfold too, and isn't in the spread."}, "known_errors": ["Against measurements on small molecules, ωB97M-V missed three of our five marks. Its reaction enthalpies are off by 7 kJ/mol on average (8%) in 27 cases with no transition metal, which passed, and by 20 (24%) in 14 with one, which missed. Its 16 rates of abstraction are off threefold on average, which passed. Its 12 other rates are off twentyfold, and their changes between like cases by 106%, which missed. The worst are its only two of transition metals: Ti(NMe2)4 with NH3 is ten million times too slow, for no known reason, and Fe(CO)4 with H2, which changes spin, 20,000 times too fast. Its 20 activation energies are off by 7 kJ/mol (42%), which missed. In that order CCSD(T), which lacks that Ti case, is off by 6%, 16%, elevenfold, eightfold and 21%. Four more cases have no calculated rate. Nearly all the rates are of silanes and germanes, and none is of Mo, W, Ru, Rh or Ir, nor of an exchange between centres, a silylation, an addition to an oxo or a transfer of O.", "In 47 random cases with a rate, most of them small, a separate search from other random starts gave one over ten times higher in 1 (2%), by 300,000 times, and over ten times lower in 2.", "DFT refines only the potential's lowest saddle for a stage, unless that fails. "], "molecules": {"MoOF4": {"spin": "singlet", "reacting_bonds": ["Mo–F 1.84 Å, order 0.90"], "charges_e": ["Mo +1.13"], "dipole_D": 0.24, "symmetry_number": 4}, "CH3": {"spin": "doublet", "dipole_D": 0.0, "symmetry_number": 6}, "MoOF3": {"spin": "doublet", "charges_e": ["Mo +1.05"], "dipole_D": 1.41, "symmetry_number": 1}, "CH3F": {"spin": "singlet", "reacting_bonds": ["C–F 1.39 Å, order 0.86"], "charges_e": ["C -0.01"], "dipole_D": 1.96, "symmetry_number": 3}}, "reaction_enthalpy_at_298_K_kJ_mol": {"ωB97M-V": -49.3, "PW6B95-D3(BJ)": -45.6, "PBE0-D3(BJ)": -33.3, "r²SCAN-D4": 26.1, "CCSD(T)": -28.9, "range": "75.4 kJ/mol, 206% of their mean size", "signs": "differ"}, "of_which_zero_point_kJ_mol": 15.2, "reaction_entropy_at_298_K_J_mol_K": 40.7, "ωB97M-V_reaction_free_energy_at_1_bar_kJ_mol": {"100 °C": -64.1, "200 °C": -67.1, "300 °C": -69.7, "400 °C": -72.1}, "paths": [{"whole_spin": "doublet", "tries": 264, "path": "The lowest found. A lower one may exist.", "stages": [{"saddle_between": "the reactants' complex and the products' complex, by descents in DFT", "imaginary_mode_cm-1": "812i", "enthalpy_over_the_free_reactants_at_298_K_kJ_mol": {"ωB97M-V": 41.3, "PW6B95-D3(BJ)": 17.1, "PBE0-D3(BJ)": 25.1, "r²SCAN-D4": 17.7, "CCSD(T)": 68.0, "range": "50.9 kJ/mol, 150% of their mean size", "signs": "agree"}, "of_which_zero_point_kJ_mol": 9.3, "entropy_at_298_K_J_mol_K": -117.7, "parting": ["Mo–F 1.89 Å, order 0.70"], "forming": ["C–F 2.12 Å, order 0.15"], "other_bonds_between_the_two": ["Mo–C 3.49 Å, order 0.30"], "charge_on_the_first_reactants_atoms_e": -0.21, "spin_on_them": 0.42, "structure_Å": "Mo 0.00 0.00 0.00; F -0.22 1.81 0.39; F 0.58 -1.17 -1.33; F 1.80 0.21 0.39; F -1.50 0.27 -1.12; O -0.61 -0.88 1.24; C -2.63 2.07 -1.00; H -2.87 2.02 0.07; H -3.34 1.66 -1.72; H -1.86 2.76 -1.33"}], "lowest_complexes_found": [{"what": "the products' complex", "enthalpy_over_the_free_reactants_at_298_K_kJ_mol": {"ωB97M-V": -115.4, "PW6B95-D3(BJ)": -106.7, "PBE0-D3(BJ)": -92.3, "r²SCAN-D4": -42.2, "range": "73.2 kJ/mol, 82% of their mean size", "signs": "agree"}, "entropy_at_298_K_J_mol_K": -108.9, "parting": ["Mo–F 2.25 Å, order 0.20"], "forming": ["C–F 1.43 Å, order 0.74"], "charge_on_the_first_reactants_atoms_e": -0.26, "spin_on_them": 1.0}, {"what": "the reactants' complex", "enthalpy_over_the_free_reactants_at_298_K_kJ_mol": {"ωB97M-V": -21.2, "PW6B95-D3(BJ)": -23.1, "PBE0-D3(BJ)": -20.9, "r²SCAN-D4": -22.4, "range": "2.2 kJ/mol, 10% of their mean size", "signs": "agree"}, "entropy_at_298_K_J_mol_K": -110.6, "parting": ["Mo–F 1.84 Å, order 0.90"], "forming": ["C–F 3.00 Å, order 0.00"], "other_bonds_between_the_two": ["Mo–C 2.87 Å, order 0.29"], "charge_on_the_first_reactants_atoms_e": -0.1, "spin_on_them": 0.13}]}], "rates": {"°C": [100, 200, 300, 400], "log10_rate_constant_cm3_per_molecule_and_s": {"ωB97M-V": [-18.2, -16.9, -16.1, -15.5], "PW6B95-D3(BJ)": [-14.8, -14.3, -13.9, -13.6], "PBE0-D3(BJ)": [-16.0, -15.2, -14.6, -14.2], "r²SCAN-D4": [-15.1, -14.5, -14.0, -13.7], "CCSD(T)": [-22.0, -19.9, -18.5, -17.5], "range": [7.2, 5.6, 4.6, 3.9]}, "ωB97M-V_log10_chance_per_collision": [-9.0, -7.8, -6.9, -6.4], "ωB97M-V_limited_at_300_°C_by": "a saddle", "ωB97M-V_tunnelling_factor_at_the_highest_saddle": [1.6, 1.3, 1.2, 1.1]}, "run_times": ["search over shapes, conformers and spins, with the learned potential OrbMol-v2, 4 runs (4 to 6 atoms): 13 to 22 s each on 4 vCPUs (AMD EPYC).", "ωB97X-D3(BJ) relaxations and vibrations, and single points in four functionals, in PySCF (6 atoms): 175 s on 8 vCPUs (AMD EPYC).", "ωB97X-D3(BJ) relaxations and vibrations, and single points in four functionals, in PySCF, 2 runs (4 to 5 atoms): 17 to 24 s each on 4 vCPUs (AMD EPYC).", "ωB97X-D3(BJ) relaxations and vibrations, and single points in four functionals, in PySCF (5 atoms): 422 s on 16 vCPUs (AMD EPYC).", "search for a reaction's path, with the learned potential OrbMol-v2, 2 runs (10 atoms): 217 to 399 s each on 16 vCPUs (AMD EPYC, Intel Xeon).", "ωB97X-D3(BJ) saddle search and vibrations, and single points in four functionals, in PySCF (10 atoms): 2,338 s on 8 vCPUs (AMD EPYC).", "ωB97X-D3(BJ) relaxation of a complex, its vibrations, and single points in four functionals, in PySCF, 2 runs (10 atoms): 939 to 950 s each on 8 vCPUs (AMD EPYC).", "CCSD(T) in a triple-zeta basis, and MP2 in that and a quadruple-zeta one, in PySCF (10 atoms): 6,181 s on 32 vCPUs (AMD EPYC).", "CCSD(T) in a triple-zeta basis, and MP2 in that and a quadruple-zeta one, in PySCF, 2 runs (5 to 6 atoms): 485 to 1,350 s each on 8 vCPUs (AMD EPYC).", "CCSD(T) in a triple-zeta basis, and MP2 in that and a quadruple-zeta one, in PySCF, 2 runs (4 to 5 atoms): 11 to 18 s each on 4 vCPUs (AMD EPYC)."]}